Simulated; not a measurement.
{"material": "Fm-3m RaF₂(110) on R-3 Ba₂BiSbO₆(10-14)", "family": "junctions of semiconductors and insulators", "design": {"substrate": "Ba2BiSbO6", "film": "RaF2", "fit": 1}, "method": "One abrupt interface between two stoichiometric slabs in vacuum, at 0 K, with the film strained to the substrate. Indices are on the axes of each space group's standard setting. Each crystal was relaxed beforehand in r²SCAN+rVV10 in VASP. The learned potential PET-MAD ranked its faces and endings, and with D3 chose the arrangement, and but for magnetic metals and some other magnets set the film's thinning and inner displacements and each slab's far face, which DFT holds as they are. r²SCAN+rVV10 in our DFT code (PAW, 480 eV, dipole correction) relaxed up to 6 Å on each side of the interface, and the same atoms of each slab alone, for up to three pairs of endings. The values are those of the pair with the highest work of separation less the cost of its two cuts, which is the potential's less what the bare slabs gain in DFT. Band edges are those of the unstrained bulk crystals in HSE06, plus any spin–orbit shift from r²SCAN in VASP, lined up by the atoms' potentials in each slab's middle, and followed to the interface along any field there.", "check_against_measurements": {"summary": "The valence offsets were compared with published measurements on 103 pairs, whatever face was measured, and the conduction offsets on 40, many of them derived from measured gaps. They were 0.91 and 0.93 eV off (root mean square). Half of the valence offsets were within 0.38 eV, but 19 missed by over 1 eV, and the worst by 3.9 eV. Sorted afterwards, those with a face that is said to be made neutral by a partly filled plane, or with a warning of a field, did no better than predicting no change, and those with a gap of over 6 eV were about 1.2 eV off. The work and the dipole are unchecked. About a fifth of the library was added after this comparison: most of its magnets, ordered alloys and semimetals, every crystal of over 24 atoms, and those with Pr, Nd or a noble gas.", "properties": {"valence offset": {"bar": "missed, with a mean error in a change of 0.92 eV, against a bar of 0.35 and 1.76 for predicting no change", "least_change_taken_as_resolved": "0.95 eV"}, "conduction offset": {"bar": "missed, with a mean error in a change of 0.70 eV, against a bar of 0.35 and 1.42 for predicting no change", "least_change_taken_as_resolved": "0.95 eV"}}}, "warnings": ["Nothing tests how far the two crystals would react in time, or whether this interface could be grown. Other faces, endings or oxygen contents can give very different values."], "caution": "Some of these results are doubtful; see the notes after them.", "substrate": {"formula": "Ba2BiSbO6", "space_group": "R-3", "lattice_lengths_A": [6.066, 6.066, 14.669], "face": "(10-14)", "cells_in_the_ending": 1, "outer_planes_before_relaxing": "O₂, Ba₂BiSbO₂ at 1.5 Å, O₃ at 2.9 Å (the cut goes through a plane of O₄, and leaves it partly filled, with O₂)", "on_the_relaxed_bare_face": "each element's outermost atom lies at a depth of 0.0 Å for O, 0.9 Å for Bi, 1.0 Å for Ba and 1.2 Å for Sb", "hse06_gap_eV": 2.7, "r2scan_rvv10_gap_without_spin_orbit_coupling_eV": 2.34, "spin_orbit_coupling_included": true, "bare_ionisation_energy_eV": 5.65, "bare_electron_affinity_eV": 2.95}, "film": {"formula": "RaF2", "space_group": "Fm-3m", "lattice_lengths_A": [6.355, 6.355, 6.355], "face": "(110)", "cells_in_the_ending": 1, "outer_planes_before_relaxing": "RaF₂, RaF₂ at 2.2 Å", "on_the_relaxed_bare_face": "each element's outermost atom lies at a depth of 0.0 Å for F and 0.0 Å for Ra", "note": "The lattice lengths are the unstrained crystal's, and the bare levels the strained film's.", "hse06_gap_eV": 7.8, "r2scan_rvv10_gap_without_spin_orbit_coupling_eV": 6.5, "spin_orbit_coupling_included": true, "bare_ionisation_energy_eV": 7.75, "bare_electron_affinity_eV": -0.05}, "fit": "2 cells of RaF₂(110) on 1 of Ba₂BiSbO₆(10-14), with [001] along [1-210], in 51.8 Å² and 114 atoms; the film is strained by −4.5% and −5.0% in the plane and +5.0% along its normal", "values": {"valence_offset_eV": -3.84, "conduction_offset_eV": 1.26, "work_of_separation_J_per_m2": 0.59, "shortest_distance_across_A": 2.69, "interface_dipole_eV": -1.74, "alignment": "straddling (type I), with the lower conduction edge in Ba₂BiSbO₆ and the higher valence edge in Ba₂BiSbO₆"}, "standard_errors": {}, "definitions": {"valence_offset_eV": "The film's valence edge less the substrate's.", "conduction_offset_eV": "The film's conduction edge less the substrate's.", "work_of_separation_J_per_m2": "The energy to part the interface into two relaxed slabs, with the film still strained.", "shortest_distance_across_A": "The shortest distance between an atom of the substrate and one of the film.", "interface_dipole_eV": "How far joining raises the film's levels against the substrate's, from where a common vacuum level puts them."}, "search": ["the learned potential PET-MAD, with D3's dispersion, relaxed 32 placings of 2 pairs of endings, and has a work of separation of 0.98 J/m² for this one", "Ba₂BiSbO₆ ends, before relaxing and in one cell of its face, in O₂, Ba₂BiSbO₂ at 1.5 Å, O₃ at 2.9 Å (the cut goes through a plane of O₄, and leaves it partly filled, with O₂)", "RaF₂ ends, before relaxing and in one cell of its face, in RaF₂, RaF₂ at 2.2 Å"], "other_endings": ["in the same DFT with Ba₂BiSbO₆ ending in O₂, Ba₂BiSbO₂ at 1.7 Å (the cut goes through a plane of O₃, and leaves it partly filled, with O₂), which ranks 0.20 J/m² behind: valence offset −3.28 eV, conduction offset +1.82 eV, dipole −1.28 eV and work of separation 0.46 J/m², with a bare ionisation energy of 5.75 eV for Ba₂BiSbO₆ and F–Ba nearest across (its joined cell's furthest atom, of O, moved 1.18 Å)"], "bonding": "shortest distance across 2.69 Å (Ra–O, the film's atom first); contacts within 1.17 times their covalent radii and 0.7 Å of both atoms' shortest: Ra–O 3.9 per nm² at 2.69–2.71 Å, F–Ba 5.8 per nm² at 2.78–3.14 Å", "structure": {"cell_A": [[6.066, 0.0, 0.0], [0.0, 8.542, 0.0], [0.0, 0.0, 51.84]], "symbols": "O O O Ba Bi Sb Ba O O O O O O Ba Bi Sb Ba O O O O O O Ba Bi Sb Ba O O O O O O Ba Bi Sb Ba O O O O O O Ba Bi Sb Ba O O O O O O Ba Bi Sb Ba O O O Ra F F Ra F F Ra F F Ra F F Ra F F Ra F F Ra F F Ra F F Ra F F Ra F F Ra F F Ra F F Ra F F Ra F F Ra F F Ra F F Ra F F Ra F F", "substrate_atoms": 60, "positions_from_the_learned_potential_A": [[0.74, 4.13, 6.58], [4.37, 8.42, 6.6], [2.7, 1.83, 7.82], [5.76, 1.99, 7.57], [2.58, 4.12, 7.44], [2.93, 8.39, 7.83], [5.7, 6.21, 7.61], [2.85, 6.4, 7.85], [1.05, 8.34, 8.4], [4.8, 3.99, 9.12], [3.95, 8.44, 9.49], [1.66, 4.2, 9.42], [5.86, 6.11, 10.61], [3.03, 6.15, 10.67], [6.02, 8.41, 10.64], [6.06, 4.12, 10.61], [3.0, 2.09, 10.66], [0.23, 2.13, 10.69], [4.53, 3.92, 11.89], [1.78, 8.23, 12.1], [1.25, 4.33, 12.18], [4.57, 0.09, 12.38], [2.75, 1.87, 13.62], [6.07, 2.03, 13.63], [3.03, 4.16, 13.64], [3.03, 8.43, 13.64], [6.07, 6.29, 13.65], [3.32, 6.46, 13.66], [1.5, 8.23, 14.9], [4.82, 3.99, 15.1], [4.28, 0.1, 15.18], [1.54, 4.4, 15.39], [5.78, 6.18, 16.63], [3.03, 6.34, 16.64], [6.07, 8.47, 16.65], [6.07, 4.2, 16.65], [3.03, 2.06, 16.66], [0.29, 2.22, 16.67], [4.53, 4.0, 17.91], [1.78, 8.3, 18.11], [1.25, 4.41, 18.19], [4.57, 0.17, 18.39], [2.79, 1.98, 19.6], [0.03, 2.03, 19.53], [3.06, 4.22, 19.61], [3.04, 8.54, 19.67], [6.06, 6.47, 19.53], [3.23, 6.55, 19.77], [1.32, 8.47, 20.81], [5.14, 4.15, 20.83], [4.25, 0.16, 21.23], [2.05, 4.27, 22.03], [0.19, 6.25, 22.4], [3.37, 6.45, 22.71], [0.32, 8.52, 22.66], [0.14, 4.25, 22.43], [3.34, 2.13, 22.91], [0.32, 2.27, 22.66], [4.89, 4.3, 23.84], [2.14, 8.49, 23.76], [0.77, 0.06, 45.26], [2.29, 2.19, 45.14], [5.32, 2.19, 45.15], [3.8, 2.2, 42.92], [5.45, 0.06, 42.9], [2.17, 0.06, 42.89], [0.77, 0.06, 40.45], [2.39, 2.2, 40.45], [5.22, 2.2, 40.45], [3.81, 2.2, 38.09], [5.42, 0.06, 38.09], [2.19, 0.06, 38.09], [0.77, 0.06, 35.73], [2.39, 2.2, 35.73], [5.22, 2.2, 35.73], [3.81, 2.2, 33.37], [5.42, 0.06, 33.37], [2.19, 0.06, 33.37], [0.76, 0.07, 30.95], [2.4, 2.18, 31.0], [5.19, 2.22, 30.98], [3.79, 2.22, 28.43], [5.39, 0.07, 28.72], [2.22, 0.05, 28.63], [1.06, 0.06, 26.15], [2.43, 2.38, 26.09], [5.37, 2.01, 26.35], [0.77, 4.33, 45.26], [2.29, 6.46, 45.14], [5.32, 6.46, 45.15], [3.8, 6.47, 42.92], [5.45, 4.33, 42.9], [2.17, 4.33, 42.89], [0.77, 4.33, 40.45], [2.39, 6.47, 40.45], [5.22, 6.47, 40.45], [3.81, 6.47, 38.09], [5.42, 4.33, 38.09], [2.19, 4.34, 38.09], [0.77, 4.33, 35.73], [2.39, 6.47, 35.73], [5.22, 6.47, 35.73], [3.81, 6.47, 33.37], [5.42, 4.33, 33.37], [2.19, 4.34, 33.37], [0.78, 4.32, 30.92], [2.4, 6.47, 31.0], [5.22, 6.44, 31.0], [3.82, 6.44, 28.47], [5.47, 4.31, 28.53], [2.18, 4.32, 28.63], [0.55, 4.34, 25.96], [2.38, 6.26, 26.27], [5.36, 6.65, 26.33]], "relaxed_positions_A": [[0.74, 4.13, 6.58], [4.37, 8.42, 6.6], [2.7, 1.83, 7.82], [5.76, 1.99, 7.57], [2.58, 4.12, 7.44], [2.93, 8.39, 7.83], [5.7, 6.21, 7.61], [2.85, 6.4, 7.85], [1.05, 8.34, 8.4], [4.8, 3.99, 9.12], [3.95, 8.44, 9.49], [1.66, 4.2, 9.42], [5.86, 6.11, 10.61], [3.03, 6.15, 10.67], [6.02, 8.41, 10.64], [6.06, 4.12, 10.61], [3.0, 2.09, 10.66], [0.23, 2.13, 10.69], [4.53, 3.92, 11.89], [1.78, 8.23, 12.1], [1.25, 4.33, 12.18], [4.57, 0.09, 12.38], [2.75, 1.87, 13.62], [6.07, 2.03, 13.63], [3.03, 4.16, 13.64], [3.03, 8.43, 13.64], [6.07, 6.29, 13.65], [3.32, 6.46, 13.66], [1.5, 8.23, 14.9], [4.82, 3.99, 15.1], [4.28, 0.1, 15.18], [1.54, 4.4, 15.39], [5.78, 6.18, 16.63], [3.03, 6.34, 16.64], [6.07, 8.47, 16.65], [6.07, 4.2, 16.65], [3.03, 2.06, 16.66], [0.29, 2.22, 16.67], [4.53, 4.0, 17.91], [1.78, 8.3, 18.11], [1.25, 4.41, 18.19], [4.57, 0.17, 18.39], [2.82, 1.97, 19.52], [0.04, 2.01, 19.54], [3.13, 4.22, 19.67], [3.05, 8.51, 19.68], [6.04, 6.47, 19.54], [3.24, 6.5, 19.57], [1.32, 8.43, 20.74], [5.19, 4.19, 20.76], [4.24, 0.09, 21.22], [2.16, 4.29, 22.37], [0.17, 6.22, 22.31], [3.53, 6.38, 23.28], [0.39, 8.51, 22.6], [0.22, 4.23, 22.37], [3.47, 2.11, 23.21], [0.32, 2.25, 22.33], [5.09, 4.21, 23.84], [2.14, 8.5, 23.71], [0.77, 0.0, 44.92], [2.3, 2.13, 44.81], [5.32, 2.13, 44.81], [3.81, 2.14, 42.59], [5.45, -0.0, 42.56], [2.17, -0.0, 42.56], [0.77, 0.0, 40.11], [2.39, 2.14, 40.11], [5.23, 2.14, 40.11], [3.81, 2.14, 37.75], [5.42, 0.0, 37.75], [2.19, 0.01, 37.75], [0.77, 0.0, 35.39], [2.39, 2.14, 35.39], [5.23, 2.14, 35.39], [3.81, 2.14, 33.03], [5.42, 0.0, 33.03], [2.19, 0.01, 33.03], [0.76, 0.01, 30.71], [2.38, 2.14, 30.67], [5.23, 2.15, 30.66], [3.8, 2.15, 28.26], [5.4, -0.0, 28.39], [2.26, -0.0, 28.41], [0.93, -0.01, 26.13], [2.38, 2.3, 25.79], [5.26, 1.93, 25.97], [0.77, 4.27, 44.92], [2.3, 6.4, 44.81], [5.32, 6.4, 44.81], [3.81, 6.41, 42.59], [5.45, 4.27, 42.56], [2.17, 4.27, 42.56], [0.77, 4.28, 40.11], [2.39, 6.41, 40.11], [5.23, 6.41, 40.11], [3.81, 6.41, 37.75], [5.42, 4.27, 37.75], [2.19, 4.28, 37.75], [0.77, 4.28, 35.39], [2.39, 6.41, 35.39], [5.23, 6.41, 35.39], [3.81, 6.41, 33.03], [5.42, 4.27, 33.03], [2.19, 4.28, 33.03], [0.78, 4.28, 30.69], [2.38, 6.42, 30.66], [5.23, 6.4, 30.66], [3.8, 6.4, 28.26], [5.38, 4.27, 28.36], [2.18, 4.27, 28.33], [0.59, 4.26, 26.02], [2.38, 6.22, 25.81], [5.24, 6.59, 25.9]], "largest_force_eV_per_A": 0.045}, "notes_on_the_results": {"known_limit": "Ba₂BiSbO₆'s gap here, which adds spin–orbit shifts from r²SCAN in VASP to HSE06's edges at a set of k-points, is probably wider than HSE06's own. ", "warnings": ["Ba₂BiSbO₆'s bare levels, and so the dipole, are those of its partly filled plane, and may be far from a real surface's. So may the line-up, where the crystals hardly bond."]}, "run_times": ["structure search with the learned potential PET-MAD and D3 (114 atoms): 252 s on 16 vCPUs (AMD EPYC).", "r²SCAN+rVV10 potentials and edges of a bulk crystal in our DFT code (10 atoms): 5 s on 16 vCPUs (AMD EPYC).", "HSE06 band edges of a bulk crystal in our DFT code (10 atoms): 11 s on 16 vCPUs (Intel Xeon).", "r²SCAN+rVV10 potentials and edges of a bulk crystal in our DFT code (3 atoms): 5 s on 16 vCPUs (AMD EPYC).", "HSE06 band edges of a bulk crystal in our DFT code (3 atoms): 33 s on 16 vCPUs (AMD EPYC).", "r²SCAN+rVV10 relaxation of a slab in our DFT code, 6 runs (54 to 114 atoms): 649 to 4,095 s each on 16 vCPUs (Intel Xeon).", "r²SCAN+rVV10 single point of a slab in our DFT code, 3 runs (54 to 114 atoms): 195 to 1,859 s each on 16 vCPUs (Intel Xeon).", "r²SCAN+rVV10 relaxation of a slab in our DFT code, 2 runs (60 atoms): 95 to 139 s each on 16 vCPUs (Intel Xeon).", "r²SCAN+rVV10 single point of a slab in our DFT code, 2 runs (60 atoms): 47 to 56 s each on 16 vCPUs (AMD EPYC, Intel Xeon)."]}